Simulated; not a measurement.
{"formula": "Ba2Be2O(BO3)2", "space_group": "P-6c2", "property": "effective masses", "method": {"name": "r²SCAN without spin–orbit coupling or phonons, as the bare bands' conductivity masses, averaged over each edge's carriers at 300 K", "program": "The DFT code and BoltzTraP2 26.3.1", "known_error": "We have no test on bands as narrow as its holes', whose masses depend strongly on the functional, and whose real carriers often hop as small polarons, while in our tests the electrons' masses of 12 semiconductors were 8% off HSE06's."}, "notes": ["A carrier's mass is the harmonic mean over directions.", "The distance to the next band is the least at one k-point, among the states within 0.1 eV of the edge.", "The remaining notes are on the crystal's structure and ground state.", "The gap in r²SCAN is typically 20 to 30% too narrow, by our tests."], "caution": "Some of these results are doubtful; see the notes after them.", "values": {"electron_mass_mₑ": 0.56, "electron_masses_by_direction_mₑ": {"in the ab plane": 0.58, "along c": 0.53}, "electron_density_of_states_mass_mₑ": 0.56, "effective_density_of_conduction_states_at_300_K_per_cm3": 1e+19, "conduction_bottom_at": "Γ", "distance_to_the_next_conduction_band_eV": 0.39, "hole_mass_mₑ": 15, "hole_masses_by_direction_mₑ": {"in the ab plane": 13, "along c": 26}, "hole_density_of_states_mass_mₑ": 17, "effective_density_of_valence_states_at_300_K_per_cm3": 1.8e+21, "valence_top_at": "K", "distance_to_the_next_valence_band_eV": 0.0}, "structure": {"cell": {"a": 4.801, "c": 16.165}, "sites": [["Ba", "2a", 0, 0, 0], ["Ba", "2b", 0, 0, 0.25], ["Be", "4h", "1/3", "2/3", 0.0983], ["B", "4i", "2/3", "1/3", 0.1322], ["O", "2c", "1/3", "2/3", 0], ["O", "12l", 0.4135, 0.0224, 0.1337]], "relaxed_in": "r²SCAN", "starting_structure": "a guess, made by putting other elements into another crystal's structure, and relaxing or resizing it with learned potentials"}, "ground_state": {"method": "r²SCAN", "program": "dft", "energy_above_hull_meV_per_atom": 0, "magnetic_order": "none"}, "notes_on_the_results": {"notes": ["A check of the slopes at some points suggests that the interpolation makes the holes about 11% too heavy."]}, "run_times": {"this_property": ["r²SCAN single point with band energies, 6 runs (26 atoms, 50 k-points): from 11 s (bands at 34 k-points) to 80 s (bands at 320 k-points) on 16 vCPUs (Intel Xeon), summing to 3.2 min.", "BoltzTraP2, band interpolation and Boltzmann transport (26 atoms, 7 bands, 132 irreducible k-points): 13 s on 4 vCPUs (Intel Xeon).", "Together these used 53 vCPU-minutes."]}}